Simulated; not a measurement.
{"formula": "Sr3ZnO4", "space_group": "Cmmm", "property": "elastic stiffness", "method": {"name": "r²SCAN, from the stresses under small strains with the atoms relaxed, at 0 K", "program": "dft", "known_error": "In our tests of r²SCAN on semiconductors and insulators without moments, the bulk modulus was typically 6% from the measured one (167 crystals), and the shear modulus 4%, mostly too high (57)."}, "notes": ["The remaining notes are on the crystal's structure and ground state.", "The gap in r²SCAN is typically 20 to 30% too narrow, by our tests."], "caution": "Some of these results are doubtful; see the notes after them.", "structure": {"cell": {"a": 6.946, "b": 10.49, "c": 3.414}, "sites": [["Sr", "2a", 0, 0, 0], ["Sr", "4f", 0.25, 0.25, 0.5], ["Zn", "2b", 0.5, 0, 0], ["O", "4h", 0.2903, 0, 0.5], ["O", "4i", 0, 0.2312, 0]], "relaxed_in": "r²SCAN", "starting_structure": "a guess, made by putting other elements into a known structure and scaling its cell"}, "values": {"bulk_modulus_GPa": null, "shear_modulus_GPa": null, "young_modulus_GPa": null, "poisson_ratio": null, "elastically_stable": null, "elastic_constants_GPa": null, "density_g_per_cm3": 5.24}, "ground_state": {"method": "r²SCAN", "program": "dft", "energy_above_hull_meV_per_atom": 192, "magnetic_order": "none"}, "notes_on_the_results": {"notes": ["A strain of about 1% moves atoms by up to 0.30 Å, and that cell ends about 7 meV per atom below the relaxed crystal. So the crystal is unstable, or only a small barrier keeps it from a lower structure, and there are no reliable elastic constants. Atoms of the site O1, counting that element's sites in the structure's order, move furthest, one of them roughly along c, under the strain ε₂ = +1%, ε₅ = −1.5% (x along a and y in the plane of a and b).", "A linear fit to the stresses all the same gives, in GPa, C₁₁ = 215, C₁₂ = 45.8, C₁₃ = 78.0, C₂₂ = 76.1, C₂₃ = 61.2, C₃₃ = 194, C₄₄ = 45.0, C₅₅ = −212, C₆₆ = 54.0 (atoms relaxed under strains of about 1%, x along a and y in the plane of a and b). By those the crystal would be mechanically unstable. These numbers may be far off, and don't count as results.", "That fit includes the lower structure's stress, so its numbers aren't this crystal's."]}, "run_times": {"this_property": ["r²SCAN relaxation in a fixed cell for the elastic constants, 3 runs (8 atoms, 144 k-points): from 5 s (3 steps) to 9 s (5 steps) on 16 vCPUs (AMD EPYC), summing to 20 s.", "r²SCAN relaxation in a fixed cell for the elastic constants, 3 runs (8 atoms, 144 k-points): from 9 s (3 steps) to 17 s (5 steps) on 4 vCPUs (AMD EPYC), summing to 36 s.", "Together these used 7.7 vCPU-minutes."]}}